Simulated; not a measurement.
{"formula": "Hf5Ru6In", "space_group": "Immm", "property": "Bader charges", "method": {"name": "r²SCAN, with Bader's analysis of the density", "program": "our DFT code", "known_error": "In our tests on over 100 crystals, our DFT code's and VASP's mean charges of an element differed by 0.01 e in the median, and by about 0.3 e at most, in perchlorates, where our DFT code's match a calculation with all the electrons."}, "notes": ["Sites are numbered by element in the order of the structure's list, and are given only where an element's atoms differ by 0.05 e or more.", "A Bader charge is not an oxidation state: in a salt it's usually smaller, and in an alloy it also counts how the atoms share the space.", "Our own script averages the atoms' charges, and gives any maximum of the density on a bond between two like atoms of a non-metal or metalloid to those atoms.", "Electrons between the atoms, as in an electride, count as an atom's unless the density has a maximum there.", "The values leave out spin–orbit coupling."], "structure": {"cell": {"a": 4.554, "b": 6.462, "c": 13.642}, "sites": [["Hf", "2a", 0, 0, 0], ["Hf", "4i", 0, 0, 0.339], ["Hf", "4j", 0.5, 0, 0.1683], ["Ru", "4h", 0, 0.2588, 0.5], ["Ru", "8l", 0, 0.246, 0.1693], ["In", "2d", 0.5, 0, 0.5]], "relaxed_in": "r²SCAN", "starting_structure": "a guess, made by putting other elements into another crystal's structure, and relaxing or resizing it with learned potentials"}, "values": {"mean_charges_e": {"Hf": 1.6, "Ru": -1.39, "In": 0.34}, "charges_of_unlike_sites_e": {"Ru1": -1.35, "Ru2": -1.41}, "mean_basin_volumes_Å3": {"Hf": 12.7, "Ru": 20.2, "In": 15.9}}, "ground_state": {"method": "r²SCAN", "program": "our DFT code", "energy_above_hull_meV_per_atom": 0, "magnetic_order": "none"}, "run_times": {"this_property": ["Our DFT code, r²SCAN single point with Bader charges (12 atoms, 480 k-points): 13 s on 16 vCPUs (AMD EPYC)."]}}